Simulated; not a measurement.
{"formula": "La3RhAg", "space_group": "Pnma", "property": "Bader charges", "method": {"name": "r²SCAN, with Bader's analysis of the density", "program": "our DFT code", "known_error": "In our tests on over 100 crystals, our DFT code's and VASP's mean charges of an element differed by 0.01 e in the median, and by about 0.3 e at most, in perchlorates, where our DFT code's match a calculation with all the electrons."}, "notes": ["A Bader charge is not an oxidation state: in a salt it's usually smaller, and in an alloy it also counts how the atoms share the space.", "Our own script averages the atoms' charges, and gives any maximum of the density on a bond between two like atoms of a non-metal or metalloid to those atoms.", "Electrons between the atoms, as in an electride, count as an atom's unless the density has a maximum there."], "structure": {"cell": {"a": 8.254, "b": 4.926, "c": 14.358}, "sites": [["La", "4c", 0.0092, 0.25, 0.1117], ["La", "4c", 0.1449, 0.25, 0.518], ["La", "4c", 0.3302, 0.25, 0.7882], ["Rh", "4c", 0.189, 0.25, 0.9471], ["Ag", "4c", 0.3922, 0.25, 0.1695]], "relaxed_in": "r²SCAN", "starting_structure": "a guess, made by putting other elements into another crystal's structure, and relaxing or resizing it with learned potentials"}, "values": {"mean_charges_e": {"La": 1.12, "Rh": -1.87, "Ag": -1.49}, "mean_basin_volumes_Å3": {"La": 26.6, "Rh": 31.1, "Ag": 35.1}}, "ground_state": {"method": "r²SCAN", "program": "our DFT code", "energy_above_hull_meV_per_atom": 7, "magnetic_order": "none"}, "run_times": {"this_property": ["Our DFT code, r²SCAN single point with Bader charges (20 atoms, 150 k-points): 39 s on 16 vCPUs (Intel Xeon)."]}}